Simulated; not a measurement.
{"material": "amorphous Sb₂₀Se₈₀", "family": "chalcogenide glasses", "design": {"Ge": 0, "As": 0, "Sb": 20, "Si": 0, "Ga": 0, "chalcogens": {"Se": 100}}, "nominal_atomic_percent": {"Sb": 20, "Se": 80.0}, "method": "One small cell of this glass. Two learned potentials were used, both NEPs fitted to r²SCAN-D3. The second is the first, fitted further with 1,739 structures of Sb with S, Se or Te. The second quenched this cell from the melt, at the density of its own larger glasses. The first's quench, which is also among the runs, only gave the glass's own record its density. r²SCAN-D3 in the DFT code relaxed the atoms without spin, with the volume held, and HSE06 was run on the result. A gap lies between a cell's highest filled and lowest empty levels at Γ. The gap without tail states leaves about four orbitals per hundred atoms out of each band. The formation energy is from the elements' crystals, with no correction. The quench is many orders of magnitude faster than any real melt's, and the glass has no hydrogen or pores, so a deposited film may be denser or lighter. This composition may crystallise or unmix when it is really melted. The potentials' structures are approximate, which can leave the gaps a little too narrow, and the second's haven't been compared with measurements. No glass with Sb and without Ge was compared with measurements.", "check_against_measurements": "None of these values has been checked against measurements.", "atoms_in_the_cell": {"Sb": 16, "Se": 64}, "shows_crystalline_order": false, "formation_energy_ev_per_atom": -0.034, "r2scan_gap_ev": null, "r2scan_gap_without_tail_states_ev": 1.445, "hse06_gap_ev": null, "hse06_gap_without_tail_states_ev": 1.95, "relaxation": {"converged": true, "largest_force_left_ev_per_angstrom": 0.029}, "structure_from_the_learned_potential": {"cubic_cell_side_angstrom": 13.615, "positions_angstrom": {"Sb": [[6.225, 9.78, 12.688], [7.36, 6.633, 2.682], [9.521, 4.35, 6.416], [13.523, 11.172, 4.687], [0.223, 11.107, 11.124], [3.677, 0.163, 13.027], [10.984, 2.84, 3.34], [1.579, 6.729, 10.828], [12.979, 0.422, 0.448], [1.61, 9.361, 0.92], [11.985, 8.176, 13.269], [0.755, 4.697, 7.688], [11.991, 7.586, 7.647], [1.734, 1.628, 3.279], [8.644, 1.485, 8.363], [5.129, 3.924, 4.527]], "Se": [[2.409, 9.995, 12.121], [0.127, 8.557, 4.276], [10.826, 2.189, 7.147], [5.335, 9.868, 1.546], [8.057, 8.021, 9.563], [10.875, 5.841, 9.293], [6.53, 6.038, 5.083], [9.609, 7.966, 6.577], [0.619, 6.976, 0.318], [2.42, 8.767, 4.807], [4.069, 4.122, 6.97], [10.37, 5.142, 0.792], [3.18, 5.301, 3.451], [10.308, 0.266, 11.572], [9.632, 11.7, 6.762], [9.605, 11.236, 0.603], [7.763, 11.895, 12.936], [7.866, 6.6, 11.427], [2.384, 4.211, 10.674], [3.3, 2.556, 0.538], [8.573, 3.036, 4.352], [8.179, 9.006, 3.416], [4.1, 7.162, 11.559], [12.826, 4.664, 9.881], [7.073, 0.184, 5.331], [9.471, 11.359, 9.09], [2.497, 11.096, 5.094], [4.61, 4.906, 11.11], [11.192, 5.498, 2.974], [10.268, 8.625, 4.396], [4.992, 7.564, 1.927], [9.997, 2.829, 0.885], [7.46, 3.735, 7.887], [9.162, 12.438, 2.595], [12.574, 5.645, 6.007], [6.916, 1.505, 1.518], [4.354, 1.968, 7.819], [12.831, 10.385, 0.746], [9.476, 2.291, 10.756], [1.4, 4.123, 4.372], [0.277, 1.686, 11.891], [5.503, 1.352, 11.401], [4.972, 0.009, 4.228], [5.217, 9.022, 7.455], [2.912, 0.632, 6.506], [6.288, 12.991, 10.451], [6.258, 7.134, 8.318], [11.248, 12.812, 9.7], [11.198, 13.42, 3.134], [8.182, 8.093, 13.214], [12.457, 8.882, 10.805], [7.349, 11.62, 6.156], [13.579, 2.668, 1.646], [1.924, 0.334, 10.999], [1.553, 12.928, 1.368], [5.578, 13.251, 1.947], [5.466, 3.314, 1.014], [13.422, 0.824, 4.998], [4.401, 10.084, 9.417], [1.728, 7.077, 8.225], [12.849, 11.048, 7.262], [4.66, 12.336, 8.825], [0.709, 1.245, 7.152], [1.153, 10.903, 8.621]]}}, "structure_relaxed_by_dft": {"cubic_cell_side_angstrom": 13.615, "positions_angstrom": {"Sb": [[6.339, 10.051, 12.825], [7.718, 6.724, 2.545], [9.115, 4.434, 5.889], [12.986, 10.46, 4.461], [0.339, 10.897, 11.543], [3.995, 0.361, 12.648], [10.76, 2.514, 3.029], [1.425, 6.667, 11.313], [13.198, 0.253, 13.565], [2.344, 9.42, 1.223], [12.296, 8.256, 0.672], [0.624, 4.709, 7.893], [11.872, 7.471, 8.385], [1.802, 1.886, 2.706], [8.884, 1.389, 7.827], [4.958, 4.181, 4.505]], "Se": [[2.523, 9.618, 12.045], [0.597, 8.184, 4.821], [10.856, 2.539, 6.681], [5.811, 10.124, 1.792], [7.926, 6.373, 9.962], [10.589, 4.8, 9.906], [6.655, 6.146, 4.888], [9.498, 7.876, 7.114], [1.023, 7.173, 1.06], [2.64, 9.247, 4.246], [3.867, 4.663, 6.827], [10.498, 5.082, 0.501], [3.096, 5.561, 3.288], [10.358, 1.051, 11.502], [9.804, 11.53, 7.08], [9.791, 11.429, 0.247], [7.978, 12.088, 12.499], [7.323, 6.451, 12.217], [2.105, 4.088, 10.953], [3.526, 2.714, 0.208], [8.307, 2.889, 3.898], [8.456, 8.987, 3.618], [3.965, 6.97, 11.511], [12.799, 4.08, 10.091], [7.932, 0.254, 5.163], [9.38, 11.495, 9.425], [1.739, 11.523, 4.485], [4.378, 4.738, 10.696], [10.228, 5.91, 2.699], [10.295, 8.204, 4.89], [4.671, 8.092, 1.291], [9.783, 2.824, 0.6], [7.306, 3.427, 7.458], [9.099, 12.283, 2.333], [12.425, 5.846, 6.41], [6.59, 0.995, 1.419], [3.792, 2.54, 7.889], [12.972, 10.541, 1.673], [9.205, 2.77, 10.35], [1.315, 4.193, 3.992], [0.257, 1.062, 11.13], [5.624, 1.736, 10.92], [5.637, 0.705, 5.072], [6.5, 9.229, 8.057], [2.782, 0.955, 6.538], [6.479, 13.436, 9.892], [6.143, 6.994, 8.524], [11.122, 13.019, 9.979], [10.928, 13.504, 3.169], [8.365, 8.423, 13.001], [12.185, 8.984, 11.767], [7.722, 11.613, 6.08], [13.511, 2.585, 1.109], [2.297, 0.043, 10.636], [1.848, 13.017, 0.701], [5.152, 13.523, 2.889], [5.73, 3.143, 0.935], [0.044, 0.512, 4.468], [4.716, 10.18, 9.43], [1.191, 7.148, 8.667], [12.472, 10.067, 7.882], [4.705, 12.334, 8.632], [0.399, 1.273, 6.649], [0.856, 10.53, 8.957]]}}, "notes_on_the_results": {"why_null": "Values of r2scan_gap_ev and hse06_gap_ev that aren't known to be sound are left out."}, "run_times": ["the first learned potential's quench at 0.5 K/ps in LAMMPS, 4 melts to a run, 4 runs (400 atoms): 4,648 to 4,683 s each on 4 vCPUs (Intel Xeon).", "the second learned potential's quench at 0.5 K/ps in LAMMPS, 16 melts to a run: 5,856 s on 16 vCPUs (AMD EPYC).", "the second learned potential's quench of small cells in LAMMPS, 6 cells to a run: 98 s on 8 vCPUs (Intel Xeon).", "r²SCAN-D3 relaxation of the atoms in the DFT code, 6 cells to a run: 756 s on 16 vCPUs (Intel Xeon).", "HSE06 single point, 6 cells to a run: 232 s on 16 vCPUs (AMD EPYC).", "r²SCAN-D3 single point, 6 cells to a run: 85 s on 16 vCPUs (AMD EPYC)."]}